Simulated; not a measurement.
{"reaction": "Rh(EtCp)(CO)2 + OH → Rh(cyclo[C(CH2CH2)CHCHCHCH])(CO)2 + H2O", "what": "Abstraction in the gas: OH takes H from C.", "abbreviations": {"EtCp": "ethylcyclopentadienyl, C7H9"}, "about": "One reaction of two uncharged molecules in the gas. The first is a precursor for atomic layer or chemical vapour deposition, a fragment of one or the product of its earlier exchanges, and the other a co-reactant, etchant, by-product or radical that it may meet. Such reactions run where doses overlap, and are only analogues of those on a surface. The reaction was listed by rule, so the same pair may react faster in another way, and its molecules may never have been made. Each is taken as a monomer, though some, such as BH3 and many of Al's, dimerise. Formulas show which atoms are joined, and no multiple bonds.", "method": {"program": "PySCF 2.15.1, in Gaussian basis sets with density fitting. Elements beyond Kr have scalar-relativistic core potentials, and lighter ones no relativity.", "search": "The learned potential OrbMol-v2 searched each molecule's shapes, conformers and spins. It sought the path from random guesses with the bonds half made, and by drawing the free molecules together, and followed each saddle down on both sides. Isomers of one complex are taken to interconvert freely.", "structures": "The lowest few forms of each molecule and the lowest path's saddles were relaxed in ωB97X-D3(BJ), in def2-TZVP with def2-SVP on C and H. So were that path's intermediates, and the reactants' complex and the deepest one where the potential binds them by over 34 kJ/mol, in one whole spin. That functional also gave the harmonic vibrations (by finite differences), the dipoles, the Mayer bond orders and the Hirshfeld charges, whose free atoms are spherical, spin-restricted Hartree–Fock ones.", "energies": "Single points on those structures in def2-TZVPD, with no counterpoise correction. ωB97M-V is the main method, and each molecule has the spin that is lowest in it. Open shells are unrestricted, and so is a singlet saddle, pair's complex or molecule with a partly filled d shell, where ωB97X-D3(BJ) finds that lower. Those states were tested for stability only in that functional, from which the others start. The d⁰ molecules of Cr, Ru and Os were tested too, unless a doubt says otherwise, but are taken as open shells only where all four functionals prefer that by 8 kJ/mol or more, since exact exchange favours it. Other singlet molecules are restricted and untested. r²SCAN has no exact exchange, and usually puts barriers too low. Spin–orbit coupling is left out, but for the levels of free O, OH and halogen atoms, which are from separate first-order PBE0 runs in our DFT code.", "thermal_terms": "Ideal gases at 1 bar, of rigid rotors with unscaled harmonic vibrations, each in one conformer. The entropy of modes under about 100 cm⁻¹ is damped by Grimme's formula. All the methods share these terms.", "rates": "Transition-state theory from the free reactants over each saddle, with Eckart's tunnelling. That is in series with their meeting, as hard spheres 5 Å across, and with the products' parting, by detailed balance with such a meeting (or for a single product, with its falling apart at kT/h). They're forward rates, in the limit of high pressure, with any complex in a steady state. An error of 10 kJ/mol changes one eightfold at 300 °C. The shared entropies' error can be tenfold too, and isn't in the spread."}, "known_errors": ["Against measurements on small molecules, ωB97M-V missed three of our five marks. Its reaction enthalpies are off by 7 kJ/mol on average (8%) in 27 cases with no transition metal, which passed, and by 20 (24%) in 14 with one, which missed. Its 16 rates of abstraction are off threefold on average, which passed. Its 12 other rates are off twentyfold, and their changes between like cases by 106%, which missed. The worst are its only two of transition metals: Ti(NMe2)4 with NH3 is ten million times too slow, for no known reason, and Fe(CO)4 with H2, which changes spin, 20,000 times too fast. Its 20 activation energies are off by 7 kJ/mol (42%), which missed. In that order CCSD(T), which lacks that Ti case, is off by 6%, 16%, elevenfold, eightfold and 21%. Four more cases have no calculated rate. Nearly all the rates are of silanes and germanes, and none is of Mo, W, Ru, Rh or Ir, nor of an exchange between centres, a silylation, an addition to an oxo or a transfer of O.", "In 47 random cases with a rate, most of them small, a separate search from other random starts gave one over ten times higher in 1 (2%), by 300,000 times, and over ten times lower in 2.", "DFT refines only the potential's lowest saddle for a stage, unless that fails. "], "molecules": {"Rh(EtCp)(CO)2": {"spin": "singlet", "reacting_bonds": ["C–H 1.10 Å, order 0.97"], "charges_e": ["Rh +0.21", "C -0.12"], "dipole_D": 2.66, "symmetry_number": 1}, "OH": {"spin": "doublet", "dipole_D": 1.75, "symmetry_number": 1}, "Rh(cyclo[C(CH2CH2)CHCHCHCH])(CO)2": {"spin": "doublet", "charges_e": ["Rh +0.21"], "dipole_D": 2.63, "symmetry_number": 1}, "H2O": {"spin": "singlet", "reacting_bonds": ["O–H 0.96 Å, order 1.00"], "dipole_D": 2.05, "symmetry_number": 2}}, "reaction_enthalpy_at_298_K_kJ_mol": {"ωB97M-V": -66.5, "PW6B95-D3(BJ)": -65.8, "PBE0-D3(BJ)": -69.0, "r²SCAN-D4": -75.9, "range": "10.1 kJ/mol, 15% of their mean size", "signs": "agree"}, "of_which_zero_point_kJ_mol": -6.5, "reaction_entropy_at_298_K_J_mol_K": 14.9, "ωB97M-V_reaction_free_energy_at_1_bar_kJ_mol": {"100 °C": -72.1, "200 °C": -74.0, "300 °C": -75.9, "400 °C": -77.9}, "paths": [{"whole_spin": "doublet", "tries": 224, "path": "The lowest found. A lower one may exist.", "stages": [{"saddle_between": "the reactants' complex and the products' complex, by descents on the potential, whose saddle is like this one", "imaginary_mode_cm-1": "1147i", "enthalpy_over_the_free_reactants_at_298_K_kJ_mol": {"ωB97M-V": -7.0, "PW6B95-D3(BJ)": -14.8, "PBE0-D3(BJ)": -21.4, "r²SCAN-D4": -33.1, "range": "26.1 kJ/mol, 137% of their mean size", "signs": "agree"}, "of_which_zero_point_kJ_mol": -5.4, "entropy_at_298_K_J_mol_K": -149.0, "parting": ["C–H 1.22 Å, order 0.67"], "forming": ["O–H 1.30 Å, order 0.40"], "charge_on_the_first_reactants_atoms_e": 0.16, "spin_on_them": 0.4, "structure_Å": "Rh 0.00 0.00 0.00; C -2.54 -1.44 -2.22; H -1.66 -0.89 -2.87; H -3.22 -1.81 -2.99; H -2.04 -2.27 -1.69; C -3.16 -0.40 -1.31; H -3.44 0.48 -1.90; H -4.11 -0.81 -0.90; C -2.30 0.05 -0.15; C -1.84 -0.78 0.94; H -2.05 -1.85 1.05; C -1.22 0.04 1.93; H -0.81 -0.29 2.89; C -1.13 1.34 1.38; H -0.69 2.22 1.85; C -1.84 1.35 0.11; H -2.00 2.22 -0.53; C 1.51 1.01 -0.45; O 2.42 1.64 -0.72; C 0.78 -1.56 -0.67; O 1.25 -2.52 -1.06; O -0.77 -0.09 -3.39; H -0.34 0.15 -2.54"}], "lowest_complexes_found": [{"what": "the reactants' complex", "enthalpy_over_the_free_reactants_at_298_K_kJ_mol": {"ωB97M-V": -73.7, "PW6B95-D3(BJ)": -72.6, "PBE0-D3(BJ)": -65.3, "r²SCAN-D4": -80.3, "range": "15.0 kJ/mol, 21% of their mean size", "signs": "agree"}, "entropy_at_298_K_J_mol_K": -133.4, "parting": ["C–H 1.10 Å, order 0.97"], "forming": ["O–H 2.50 Å, order 0.00"], "other_bonds_between_the_two": ["Rh–O 2.30 Å, order 0.62"], "charge_on_the_first_reactants_atoms_e": 0.34, "spin_on_them": 0.65}]}], "rates": {"°C": [100, 200, 300, 400], "log10_rate_constant_cm3_per_molecule_and_s": {"ωB97M-V": [-13.2, -13.3, -13.3, -13.2], "PW6B95-D3(BJ)": [-12.1, -12.4, -12.6, -12.6], "PBE0-D3(BJ)": [-11.2, -11.7, -12.0, -12.1], "r²SCAN-D4": [-9.8, -10.4, -10.9, -11.2], "range": [3.4, 2.9, 2.4, 2.0]}, "ωB97M-V_log10_chance_per_collision": [-4.0, -4.1, -4.1, -4.1], "ωB97M-V_limited_at_300_°C_by": "a saddle", "ωB97M-V_tunnelling_factor_at_the_highest_saddle": [1.0, 1.0, 1.0, 1.0]}, "run_times": ["search over shapes, conformers and spins, with the learned potential OrbMol-v2, 4 runs (2 to 21 atoms): 9 to 160 s each on 4 vCPUs (AMD EPYC, Intel Xeon).", "ωB97X-D3(BJ) relaxations and vibrations, and single points in four functionals, in PySCF (21 atoms): 4,668 s on 8 vCPUs (AMD EPYC).", "ωB97X-D3(BJ) relaxations and vibrations, and single points in four functionals, in PySCF, 2 runs (2 to 3 atoms): 7 to 18 s each on 4 vCPUs (AMD EPYC).", "ωB97X-D3(BJ) relaxations and vibrations, and single points in four functionals, in PySCF (20 atoms): 4,355 s on 16 vCPUs (AMD EPYC).", "search for a reaction's path, with the learned potential OrbMol-v2, 2 runs (23 atoms): 960 to 1,263 s each on 16 vCPUs (AMD EPYC).", "ωB97X-D3(BJ) saddle search and vibrations, and single points in four functionals, in PySCF (23 atoms): 3,305 s on 16 vCPUs (AMD EPYC).", "ωB97X-D3(BJ) relaxation of a complex, its vibrations, and single points in four functionals, in PySCF (23 atoms): 4,307 s on 16 vCPUs (AMD EPYC)."]}